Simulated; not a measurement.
{"material": "R-3m RbLaO₂(10-14) on P-4m2 AlGaAs₂(112) [zincblende (110)]", "family": "junctions of semiconductors and insulators", "design": {"substrate": "AlGaAs2", "film": "RbLaO2", "fit": 1}, "method": "One abrupt interface between two stoichiometric slabs in vacuum, at 0 K, with the film strained to the substrate. Indices are on the axes of each space group's standard setting. Each crystal was relaxed beforehand in r²SCAN+rVV10 in VASP. The learned potential PET-MAD ranked its faces and endings, and with D3 chose the arrangement, and but for magnetic metals and some other magnets set the film's thinning and inner displacements and each slab's far face, which DFT holds as they are. r²SCAN+rVV10 in our DFT code (PAW, 480 eV, dipole correction) relaxed up to 6 Å on each side of the interface, and the same atoms of each slab alone, for up to three pairs of endings. The values are those of the pair with the highest work of separation less the cost of its two cuts, which is the potential's less what the bare slabs gain in DFT. Band edges are those of the unstrained bulk crystals in HSE06, plus any spin–orbit shift from r²SCAN in VASP, lined up by the atoms' potentials in each slab's middle, and followed to the interface along any field there.", "check_against_measurements": {"summary": "The valence offsets were compared with published measurements on 103 pairs, whatever face was measured, and the conduction offsets on 40, many of them derived from measured gaps. They were 0.91 and 0.93 eV off (root mean square). Half of the valence offsets were within 0.38 eV, but 19 missed by over 1 eV, and the worst by 3.9 eV. Sorted afterwards, those with a face that is said to be made neutral by a partly filled plane, or with a warning of a field, did no better than predicting no change, and those with a gap of over 6 eV were about 1.2 eV off. The work and the dipole are unchecked. About a fifth of the library was added after this comparison: most of its magnets, ordered alloys and semimetals, every crystal of over 24 atoms, and those with Pr, Nd or a noble gas.", "properties": {"valence offset": {"bar": "missed, with a mean error in a change of 0.92 eV, against a bar of 0.35 and 1.76 for predicting no change", "least_change_taken_as_resolved": "0.95 eV"}, "conduction offset": {"bar": "missed, with a mean error in a change of 0.70 eV, against a bar of 0.35 and 1.42 for predicting no change", "least_change_taken_as_resolved": "0.95 eV"}}}, "known_limit": "Our DFT code often warns that a k-mesh, which is shifted off Γ, lacks the crystal's symmetry. For 107 bulk crystals with that warning, the HSE06 gaps were within 0.1 eV of VASP's. Its effect on the slabs is untested.", "warnings": ["AlGaAs₂ is a small ordered cell, which stands for a crystal whose mixed atoms are usually disordered. Its gap and band edges may differ from a random one's by a few tenths of an eV.", "Nothing tests how far the two crystals would react in time, or whether this interface could be grown. Other faces, endings or oxygen contents can give very different values."], "caution": "Some of these results are doubtful; see the notes after them.", "substrate": {"formula": "AlGaAs2", "space_group": "P-4m2", "lattice_lengths_A": [3.996, 3.996, 5.672], "face": "(112)", "cells_in_the_ending": 1, "outer_planes_before_relaxing": "AlGaAs₂, AlGaAs₂ at 2.0 Å", "on_the_relaxed_bare_face": "each element's outermost atom lies at a depth of 0.0 Å for As, 0.7 Å for Ga and 0.7 Å for Al", "hse06_gap_eV": 1.75, "r2scan_rvv10_gap_without_spin_orbit_coupling_eV": 1.46, "spin_orbit_coupling_included": true, "bare_ionisation_energy_eV": 5.47, "bare_electron_affinity_eV": 3.72}, "film": {"formula": "RbLaO2", "space_group": "R-3m", "lattice_lengths_A": [3.722, 3.722, 19.47], "face": "(10-14)", "cells_in_the_ending": 1, "outer_planes_before_relaxing": "RbLaO, O at 0.5 Å, RbLaO at 2.8 Å", "on_the_relaxed_bare_face": "each element's outermost atom lies at a depth of 0.0 Å for Rb, 0.1 Å for O and 0.2 Å for La", "note": "The lattice lengths are the unstrained crystal's, and the bare levels the strained film's.", "hse06_gap_eV": 4.75, "r2scan_rvv10_gap_without_spin_orbit_coupling_eV": 3.78, "spin_orbit_coupling_included": true, "bare_ionisation_energy_eV": 4.63, "bare_electron_affinity_eV": -0.11}, "fit": "3 cells of RbLaO₂(10-14) on 2 of AlGaAs₂(112), with [20-2-1] along [11-1], in 90.5 Å² and 172 atoms; the film is strained by +2.9% and +1.2% in the plane and −1.4% along its normal", "values": {"valence_offset_eV": -2.51, "conduction_offset_eV": 0.49, "work_of_separation_J_per_m2": 0.91, "shortest_distance_across_A": 1.76, "interface_dipole_eV": -3.34, "alignment": "straddling (type I), with the lower conduction edge in AlGaAs₂ and the higher valence edge in AlGaAs₂"}, "standard_errors": {}, "definitions": {"valence_offset_eV": "The film's valence edge less the substrate's.", "conduction_offset_eV": "The film's conduction edge less the substrate's.", "work_of_separation_J_per_m2": "The energy to part the interface into two relaxed slabs, with the film still strained.", "shortest_distance_across_A": "The shortest distance between an atom of the substrate and one of the film.", "interface_dipole_eV": "How far joining raises the film's levels against the substrate's, from where a common vacuum level puts them."}, "search": ["the learned potential PET-MAD, with D3's dispersion, relaxed 32 placings, and has a work of separation of 0.91 J/m² for this one", "AlGaAs₂ ends, before relaxing and in one cell of its face, in AlGaAs₂, AlGaAs₂ at 2.0 Å", "RbLaO₂ ends, before relaxing and in one cell of its face, in RbLaO, O at 0.5 Å, RbLaO at 2.8 Å", "AlGaAs₂'s indices are on its ordered cell's axes, and its (112) is the (110) face of its parent zincblende"], "other_endings": [], "bonding": "shortest distance across 1.76 Å (O–Al, the film's atom first); contacts within 1.17 times their covalent radii and 0.7 Å of both atoms' shortest: O–Al 2.2 per nm² at 1.76–1.77 Å, La–As 2.2 per nm² at 3.13 Å, Rb–As 3.3 per nm² at 3.18–3.36 Å, Rb–Ga 2.2 per nm² at 3.77–3.80 Å", "structure": {"cell_A": [[0.0, 8.007, 0.0], [-11.302, 0.0, 0.0], [0.0, 0.0, 53.76]], "symbols": "As Ga Al As As Ga Al As As Ga Al As As Ga Al As As Ga Al As As Ga Al As As Ga Al As As Ga Al As As Ga Al As As Ga Al As As Ga Al As As Ga Al As As Ga Al As As Ga Al As As Ga Al As As Ga Al As As Ga Al As As Ga Al As As Ga Al As As Ga Al As As Ga Al As As Ga Al As O Rb La O O Rb La O O Rb La O O Rb La O O Rb La O O Rb La O O Rb La O O Rb La O O Rb La O O Rb La O O Rb La O O Rb La O O Rb La O O Rb La O O Rb La O O Rb La O O Rb La O O Rb La O O Rb La O O Rb La O O Rb La O", "substrate_atoms": 88, "positions_from_the_learned_potential_A": [[-1.61, 1.96, 7.2], [-6.07, 3.95, 7.88], [-6.07, 7.97, 7.87], [-1.58, 5.96, 7.21], [-4.23, 7.96, 9.44], [-2.81, 1.95, 9.36], [-2.81, 5.96, 9.33], [-4.23, 3.96, 9.46], [-1.45, 5.95, 11.41], [-5.67, 7.95, 11.45], [-5.66, 3.96, 11.45], [-1.43, 1.96, 11.42], [-4.24, 3.95, 13.43], [-2.83, 5.95, 13.43], [-2.83, 1.95, 13.43], [-4.24, 7.96, 13.44], [-1.41, 1.96, 15.43], [-5.65, 3.96, 15.43], [-5.65, 7.96, 15.43], [-1.41, 5.96, 15.44], [-4.24, 7.97, 17.43], [-2.83, 1.96, 17.44], [-2.83, 5.97, 17.44], [-4.24, 3.97, 17.44], [-1.41, 5.97, 19.44], [-5.65, 7.98, 19.44], [-5.65, 3.97, 19.44], [-1.41, 1.97, 19.44], [-4.24, 3.98, 21.44], [-2.83, 5.98, 21.44], [-2.83, 1.98, 21.44], [-4.24, 7.99, 21.44], [-1.44, 1.99, 23.44], [-5.6, 3.97, 23.51], [-5.62, 7.97, 23.43], [-1.46, 5.97, 23.47], [-4.14, 7.99, 25.44], [-2.78, 2.07, 25.5], [-2.81, 5.89, 25.53], [-4.32, 3.98, 25.65], [-1.42, 5.87, 27.54], [-6.08, 0.05, 26.83], [-5.96, 4.01, 27.63], [-1.4, 1.97, 27.51], [-7.26, 1.96, 7.2], [-0.42, 3.95, 7.88], [-0.42, 7.97, 7.87], [-7.23, 5.96, 7.21], [-9.88, 7.96, 9.44], [-8.46, 1.95, 9.36], [-8.46, 5.96, 9.33], [-9.88, 3.96, 9.46], [-7.1, 5.95, 11.41], [-0.02, 7.95, 11.45], [-0.01, 3.96, 11.45], [-7.08, 1.96, 11.42], [-9.89, 3.95, 13.43], [-8.48, 5.95, 13.43], [-8.48, 1.95, 13.43], [-9.89, 7.96, 13.44], [-7.06, 1.96, 15.43], [-11.3, 3.96, 15.43], [0.0, 7.96, 15.43], [-7.06, 5.96, 15.44], [-9.89, 7.97, 17.43], [-8.48, 1.96, 17.44], [-8.48, 5.97, 17.44], [-9.89, 3.97, 17.44], [-7.06, 5.97, 19.44], [0.0, 7.98, 19.44], [-11.3, 3.97, 19.44], [-7.06, 1.97, 19.44], [-9.89, 3.98, 21.44], [-8.48, 5.98, 21.44], [-8.48, 1.98, 21.44], [-9.89, 7.99, 21.44], [-7.02, 1.97, 23.4], [-0.01, 3.99, 23.46], [-0.06, 7.98, 23.38], [-7.03, 5.97, 23.42], [-9.86, 7.96, 25.29], [-8.49, 2.0, 25.34], [-8.49, 5.94, 25.35], [-9.89, 3.97, 25.46], [-7.29, 6.09, 27.43], [-0.34, 7.93, 26.89], [-11.08, 3.88, 27.62], [-7.31, 1.98, 27.45], [-2.36, 1.65, 46.39], [-4.24, 4.16, 46.56], [-4.24, 0.21, 46.28], [-2.36, 6.53, 46.13], [-4.24, 7.9, 43.97], [-2.36, 2.35, 43.71], [-2.36, 6.27, 43.78], [-0.47, 4.69, 43.54], [-2.36, 6.09, 41.31], [-4.24, 0.49, 41.1], [-4.24, 4.49, 41.1], [-2.36, 2.89, 40.88], [-4.24, 4.26, 38.66], [-2.36, 6.66, 38.44], [-2.36, 2.66, 38.44], [-0.47, 1.06, 38.23], [-2.36, 2.43, 36.01], [-4.24, 4.83, 35.79], [-4.24, 0.83, 35.79], [-2.36, 7.24, 35.58], [-4.29, 0.62, 33.4], [-2.43, 3.06, 33.12], [-2.37, 7.09, 33.16], [-0.45, 5.44, 32.93], [-2.3, 7.02, 30.84], [-0.47, 1.19, 30.47], [-0.6, 5.35, 30.49], [-2.43, 3.96, 30.6], [-6.13, 1.65, 46.39], [-8.0, 4.16, 46.56], [-8.01, 0.21, 46.28], [-6.13, 6.53, 46.13], [-8.01, 7.9, 43.97], [-6.12, 2.35, 43.71], [-6.13, 6.27, 43.78], [-4.24, 4.69, 43.54], [-6.12, 6.09, 41.31], [-8.01, 0.49, 41.1], [-8.01, 4.49, 41.1], [-6.13, 2.89, 40.88], [-8.01, 4.26, 38.66], [-6.13, 6.66, 38.44], [-6.12, 2.66, 38.44], [-4.24, 1.06, 38.23], [-6.12, 2.43, 36.01], [-8.01, 4.83, 35.79], [-8.01, 0.83, 35.79], [-6.13, 7.24, 35.58], [-8.03, 0.61, 33.35], [-6.05, 2.93, 33.06], [-6.12, 7.01, 33.11], [-4.26, 5.5, 32.81], [-6.3, 6.71, 30.79], [-4.02, 1.64, 29.57], [-4.1, 5.51, 30.37], [-5.64, 4.0, 29.37], [-9.89, 1.65, 46.39], [-0.47, 4.16, 46.56], [-0.47, 0.21, 46.28], [-9.89, 6.53, 46.13], [-0.47, 7.9, 43.97], [-9.89, 2.35, 43.71], [-9.9, 6.27, 43.78], [-8.01, 4.69, 43.54], [-9.89, 6.09, 41.31], [-0.47, 0.49, 41.1], [-0.47, 4.49, 41.1], [-9.89, 2.89, 40.88], [-0.47, 4.26, 38.66], [-9.89, 6.66, 38.44], [-9.89, 2.66, 38.44], [-8.01, 1.06, 38.23], [-9.89, 2.43, 36.01], [-0.47, 4.83, 35.79], [-0.47, 0.83, 35.79], [-9.89, 7.24, 35.58], [-0.42, 0.62, 33.37], [-9.91, 2.94, 33.2], [-9.89, 6.96, 33.16], [-8.03, 5.23, 32.74], [-9.79, 6.72, 30.79], [-8.08, 0.84, 30.32], [-8.04, 5.3, 30.34], [-10.32, 3.99, 29.22]], "relaxed_positions_A": [[-1.61, 1.96, 7.2], [-6.07, 3.95, 7.88], [-6.07, 7.97, 7.87], [-1.58, 5.96, 7.21], [-4.23, 7.96, 9.44], [-2.81, 1.95, 9.36], [-2.81, 5.96, 9.33], [-4.23, 3.96, 9.46], [-1.45, 5.95, 11.41], [-5.67, 7.95, 11.45], [-5.66, 3.96, 11.45], [-1.43, 1.96, 11.42], [-4.24, 3.95, 13.43], [-2.83, 5.95, 13.43], [-2.83, 1.95, 13.43], [-4.24, 7.96, 13.44], [-1.41, 1.96, 15.43], [-5.65, 3.96, 15.43], [-5.65, 7.96, 15.43], [-1.41, 5.96, 15.44], [-4.24, 7.97, 17.43], [-2.83, 1.96, 17.44], [-2.83, 5.97, 17.44], [-4.24, 3.97, 17.44], [-1.41, 5.97, 19.44], [-5.65, 7.98, 19.44], [-5.65, 3.97, 19.44], [-1.41, 1.97, 19.44], [-4.24, 3.98, 21.44], [-2.83, 5.98, 21.44], [-2.83, 1.98, 21.44], [-4.24, 7.99, 21.44], [-1.44, 2.0, 23.44], [-5.61, 3.97, 23.5], [-5.62, 7.97, 23.44], [-1.46, 5.97, 23.46], [-4.14, 7.99, 25.44], [-2.78, 2.07, 25.5], [-2.81, 5.89, 25.53], [-4.32, 3.98, 25.65], [-1.43, 5.88, 27.55], [-6.07, 0.05, 26.86], [-5.95, 4.0, 27.63], [-1.4, 2.0, 27.51], [-7.26, 1.96, 7.2], [-0.42, 3.95, 7.88], [-0.42, 7.97, 7.87], [-7.23, 5.96, 7.21], [-9.88, 7.96, 9.44], [-8.46, 1.95, 9.36], [-8.46, 5.96, 9.33], [-9.88, 3.96, 9.46], [-7.1, 5.95, 11.41], [-0.02, 7.95, 11.45], [-0.01, 3.96, 11.45], [-7.08, 1.96, 11.42], [-9.89, 3.95, 13.43], [-8.48, 5.95, 13.43], [-8.48, 1.95, 13.43], [-9.89, 7.96, 13.44], [-7.06, 1.96, 15.43], [-11.3, 3.96, 15.43], [0.0, 7.96, 15.43], [-7.06, 5.96, 15.44], [-9.89, 7.97, 17.43], [-8.48, 1.96, 17.44], [-8.48, 5.97, 17.44], [-9.89, 3.97, 17.44], [-7.06, 5.97, 19.44], [0.0, 7.98, 19.44], [-11.3, 3.97, 19.44], [-7.06, 1.97, 19.44], [-9.89, 3.98, 21.44], [-8.48, 5.98, 21.44], [-8.48, 1.98, 21.44], [-9.89, 7.99, 21.44], [-7.03, 1.97, 23.4], [-0.01, 3.99, 23.46], [-0.06, 7.98, 23.39], [-7.03, 5.97, 23.42], [-9.87, 7.96, 25.32], [-8.5, 1.99, 25.34], [-8.48, 5.94, 25.37], [-9.9, 3.97, 25.47], [-7.26, 6.09, 27.45], [-0.36, 7.93, 26.91], [-11.08, 3.9, 27.64], [-7.31, 1.99, 27.45], [-2.37, 1.67, 46.4], [-4.25, 4.18, 46.58], [-4.26, 0.23, 46.3], [-2.37, 6.55, 46.14], [-4.25, 7.92, 43.99], [-2.37, 2.37, 43.73], [-2.37, 6.29, 43.8], [-0.49, 4.71, 43.56], [-2.37, 6.11, 41.33], [-4.26, 0.51, 41.11], [-4.25, 4.51, 41.11], [-2.37, 2.91, 40.9], [-4.26, 4.28, 38.68], [-2.37, 6.68, 38.46], [-2.37, 2.68, 38.46], [-0.49, 1.08, 38.25], [-2.37, 2.45, 36.03], [-4.26, 4.85, 35.81], [-4.25, 0.85, 35.81], [-2.37, 7.26, 35.6], [-4.31, 0.62, 33.41], [-2.44, 3.07, 33.14], [-2.39, 7.1, 33.17], [-0.45, 5.43, 32.93], [-2.3, 7.02, 30.85], [-0.46, 1.18, 30.47], [-0.61, 5.34, 30.52], [-2.43, 3.95, 30.64], [-6.14, 1.67, 46.4], [-8.02, 4.18, 46.58], [-8.02, 0.23, 46.3], [-6.14, 6.55, 46.14], [-8.02, 7.92, 43.99], [-6.14, 2.37, 43.73], [-6.14, 6.29, 43.8], [-4.26, 4.71, 43.56], [-6.14, 6.11, 41.33], [-8.02, 0.51, 41.11], [-8.02, 4.51, 41.11], [-6.14, 2.91, 40.9], [-8.02, 4.28, 38.68], [-6.14, 6.68, 38.46], [-6.14, 2.68, 38.46], [-4.26, 1.08, 38.25], [-6.14, 2.45, 36.03], [-8.02, 4.85, 35.81], [-8.02, 0.85, 35.81], [-6.14, 7.26, 35.6], [-8.03, 0.61, 33.36], [-6.05, 2.95, 33.05], [-6.14, 7.01, 33.13], [-4.28, 5.49, 32.82], [-6.31, 6.71, 30.8], [-3.98, 1.58, 29.64], [-4.12, 5.5, 30.38], [-5.6, 3.96, 29.35], [-9.91, 1.67, 46.4], [-0.48, 4.18, 46.58], [-0.49, 0.23, 46.3], [-9.91, 6.55, 46.14], [-0.49, 7.92, 43.99], [-9.9, 2.37, 43.73], [-9.91, 6.29, 43.8], [-8.02, 4.71, 43.56], [-9.91, 6.11, 41.33], [-0.49, 0.51, 41.11], [-0.49, 4.51, 41.11], [-9.91, 2.91, 40.9], [-0.49, 4.28, 38.68], [-9.91, 6.68, 38.46], [-9.91, 2.68, 38.46], [-8.02, 1.08, 38.25], [-9.91, 2.45, 36.03], [-0.49, 4.85, 35.81], [-0.49, 0.85, 35.81], [-9.91, 7.26, 35.6], [-0.43, 0.62, 33.38], [-9.92, 2.96, 33.2], [-9.9, 6.98, 33.18], [-8.05, 5.23, 32.75], [-9.81, 6.74, 30.8], [-8.07, 0.86, 30.33], [-8.08, 5.3, 30.37], [-10.31, 4.0, 29.23]], "largest_force_eV_per_A": 0.066}, "notes_on_the_results": {"warnings": ["The joined cell has rearranged, moving an atom of O in RbLaO₂ by 1.2 Å, and another search could end elsewhere."]}, "run_times": ["structure search with the learned potential PET-MAD and D3 (172 atoms): 285 s on 16 vCPUs (AMD EPYC).", "r²SCAN+rVV10 potentials and edges of a bulk crystal in our DFT code, 2 runs (4 atoms): 7 to 8 s each on 16 vCPUs (AMD EPYC, Intel Xeon).", "HSE06 band edges of a bulk crystal in our DFT code, 2 runs (4 atoms): 8 to 9 s each on 16 vCPUs (AMD EPYC).", "r²SCAN+rVV10 relaxation of a slab in our DFT code, 3 runs (84 to 172 atoms): 57 to 496 s each on 16 vCPUs (Intel Xeon).", "r²SCAN+rVV10 single point of a slab in our DFT code, 3 runs (84 to 172 atoms): 61 to 378 s each on 16 vCPUs (Intel Xeon)."]}